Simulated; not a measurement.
{"series": "Wet etching by HF₂⁻ with NH₄⁺, with 3 further water molecules: Ge–GeH₃, with H or OH on the centre", "what_changes": "the number of OH groups on the centre", "about": "These values are gathered from the members' own records, and the series may have further members that aren't given here. A pair of members is compared in the methods that have both. The methods disagree on it if two put it in opposite orders, each by more than any stated margin, and it's otherwise too close to tell if one is within that margin. Signs are counted likewise. A percentage is null where the mean size is within the margin. Agreement between methods doesn't show that they're right.", "quantities": [{"quantity": "the free-energy barrier at 25 °C, in kJ/mol, as the largest rise from the separate reactants, their complex or an intermediate", "methods_and_checks": ["Each cluster is a free molecule, whose name gives the bond that breaks after a dash, or as atoms 1 and 2 of its SMILES, and one step's rate isn't a film's etch rate. The functionals' values are def2-TZVPD single points by PySCF 2.15.1, in SMD water unless another continuum is named, on B3LYP-D4's structures, which a learned potential proposed, and with B3LYP-D4's vibrations. Any CCSD(T) is Psi4 1.11's DLPNO, with MP2's correction to the basis limit and ωB97M-V's solvation. The separate reactants are the cluster alone, and the etchant with its waters, each at 1 mol/L but for water, which is pure. Every method's barrier is along the path whose top is the lowest found by ωB97M-V, though it may start from a minimum beside that path, and every method's highest free energy is on that same path, which needn't be the lowest by the other methods. These calculations missed their check against measurements. ωB97M-V's barriers are 13 kJ/mol (17%) off on average for molecules in water, and order 49 of 53 clearly different pairs rightly, but its differences are about as far off as the measured ones are large. Against films' etch rates it's 27 kJ/mol (30%) off for Si, Ge and their compounds, and 44 (54%) too low for metals' oxides. It orders only 24 of 35 clear pairs of films rightly, and wrongly makes nitride faster than silica in dilute HF, and Ge slower than Si in H₂O₂.", "The etchant's parts start together, and the cost of bringing them together from a dilute bath is left out."], "members": [{"member": "GeH₃–GeH₃", "note": "Direct. Its zero leaves out the coming together of HF₂⁻ and NH₄⁺ from a dilute bath, whose free energy is +11 kJ/mol by ωB97M-V at 1 mol/L, from three waters round each.", "ωB97M-V": 145.9, "PBE0-D3(BJ)": 152.9, "r²SCAN-D4": 143.7, "LC-ωPBE-D3(BJ)": 157.8, "ωB97M-V in C-PCM": 155.1}, {"member": "GeH₂(OH)–GeH₃", "note": "Direct. Its zero leaves out the coming together of HF₂⁻ and NH₄⁺ from a dilute bath, whose free energy is +11 kJ/mol by ωB97M-V at 1 mol/L, from three waters round each.", "ωB97M-V": 131.3, "PBE0-D3(BJ)": 130.9, "r²SCAN-D4": 127.2, "LC-ωPBE-D3(BJ)": 148.5, "ωB97M-V in C-PCM": 134.4}, {"member": "GeH(OH)₂–GeH₃", "note": "Associative. Its zero leaves out the coming together of HF₂⁻ and NH₄⁺ from a dilute bath, whose free energy is +11 kJ/mol by ωB97M-V at 1 mol/L, from three waters round each.", "ωB97M-V": 132.7, "PBE0-D3(BJ)": 131.5, "r²SCAN-D4": 127.5, "LC-ωPBE-D3(BJ)": 152.2, "ωB97M-V in C-PCM": 129.9}, {"member": "Ge(OH)₃–GeH₃", "note": "Associative. Its zero leaves out the coming together of HF₂⁻ and NH₄⁺ from a dilute bath, whose free energy is +11 kJ/mol by ωB97M-V at 1 mol/L, from three waters round each.", "ωB97M-V": 148.1, "PBE0-D3(BJ)": 144.3, "r²SCAN-D4": 139.7, "LC-ωPBE-D3(BJ)": 163.0, "ωB97M-V in C-PCM": 139.4}], "agreement": {"margin": 4.0, "all methods": {"on_each_member's_sign": {"agree": 4, "disagree": 0}, "on_each_pair's_order": {"agree": 4, "disagree": 1, "too_close_to_tell": 1}}, "PBE0-D3(BJ) against ωB97M-V": {"on_each_member's_sign": {"agree": 4, "disagree": 0}, "on_each_pair's_order": {"agree": 4, "disagree": 0, "too_close_to_tell": 2}, "mean_difference": 0.4, "mean_absolute_difference_as_percent_of_the_mean_size": 2.2, "mean_absolute_difference_in_changes_between_members_as_percent_of_their_mean_size": 52.2}, "r²SCAN-D4 against ωB97M-V": {"on_each_member's_sign": {"agree": 4, "disagree": 0}, "on_each_pair's_order": {"agree": 4, "disagree": 0, "too_close_to_tell": 2}, "mean_difference": -4.98, "mean_absolute_difference_as_percent_of_the_mean_size": 3.6, "mean_absolute_difference_in_changes_between_members_as_percent_of_their_mean_size": 31.0}, "LC-ωPBE-D3(BJ) against ωB97M-V": {"on_each_member's_sign": {"agree": 4, "disagree": 0}, "on_each_pair's_order": {"agree": 4, "disagree": 0, "too_close_to_tell": 2}, "mean_difference": 15.9, "mean_absolute_difference_as_percent_of_the_mean_size": 11.4, "mean_absolute_difference_in_changes_between_members_as_percent_of_their_mean_size": 39.5}, "ωB97M-V in C-PCM against ωB97M-V": {"on_each_member's_sign": {"agree": 4, "disagree": 0}, "on_each_pair's_order": {"agree": 4, "disagree": 0, "too_close_to_tell": 2}, "mean_difference": 0.2, "mean_absolute_difference_as_percent_of_the_mean_size": 4.3, "mean_absolute_difference_in_changes_between_members_as_percent_of_their_mean_size": 93.7}}}, {"quantity": "the path's highest free energy above the separate reactants at 25 °C, in kJ/mol", "methods_and_checks": ["Each cluster is a free molecule, whose name gives the bond that breaks after a dash, or as atoms 1 and 2 of its SMILES, and one step's rate isn't a film's etch rate. The functionals' values are def2-TZVPD single points by PySCF 2.15.1, in SMD water unless another continuum is named, on B3LYP-D4's structures, which a learned potential proposed, and with B3LYP-D4's vibrations. Any CCSD(T) is Psi4 1.11's DLPNO, with MP2's correction to the basis limit and ωB97M-V's solvation. The separate reactants are the cluster alone, and the etchant with its waters, each at 1 mol/L but for water, which is pure. Every method's barrier is along the path whose top is the lowest found by ωB97M-V, though it may start from a minimum beside that path, and every method's highest free energy is on that same path, which needn't be the lowest by the other methods. These calculations missed their check against measurements. ωB97M-V's barriers are 13 kJ/mol (17%) off on average for molecules in water, and order 49 of 53 clearly different pairs rightly, but its differences are about as far off as the measured ones are large. Against films' etch rates it's 27 kJ/mol (30%) off for Si, Ge and their compounds, and 44 (54%) too low for metals' oxides. It orders only 24 of 35 clear pairs of films rightly, and wrongly makes nitride faster than silica in dilute HF, and Ge slower than Si in H₂O₂.", "The etchant's parts start together, and the cost of bringing them together from a dilute bath is left out."], "members": [{"member": "GeH₃–GeH₃", "ωB97M-V": 145.9, "PBE0-D3(BJ)": 152.9, "r²SCAN-D4": 143.7, "LC-ωPBE-D3(BJ)": 157.8, "ωB97M-V in C-PCM": 155.1}, {"member": "GeH₂(OH)–GeH₃", "ωB97M-V": 131.3, "PBE0-D3(BJ)": 130.9, "r²SCAN-D4": 127.2, "LC-ωPBE-D3(BJ)": 148.5, "ωB97M-V in C-PCM": 134.4}, {"member": "GeH(OH)₂–GeH₃", "ωB97M-V": 132.7, "PBE0-D3(BJ)": 131.5, "r²SCAN-D4": 127.5, "LC-ωPBE-D3(BJ)": 152.2, "ωB97M-V in C-PCM": 129.9}, {"member": "Ge(OH)₃–GeH₃", "ωB97M-V": 148.1, "PBE0-D3(BJ)": 144.3, "r²SCAN-D4": 139.7, "LC-ωPBE-D3(BJ)": 163.0, "ωB97M-V in C-PCM": 139.4}], "agreement": {"margin": 4.0, "all methods": {"on_each_member's_sign": {"agree": 4, "disagree": 0}, "on_each_pair's_order": {"agree": 4, "disagree": 1, "too_close_to_tell": 1}}, "PBE0-D3(BJ) against ωB97M-V": {"on_each_member's_sign": {"agree": 4, "disagree": 0}, "on_each_pair's_order": {"agree": 4, "disagree": 0, "too_close_to_tell": 2}, "mean_difference": 0.4, "mean_absolute_difference_as_percent_of_the_mean_size": 2.2, "mean_absolute_difference_in_changes_between_members_as_percent_of_their_mean_size": 52.2}, "r²SCAN-D4 against ωB97M-V": {"on_each_member's_sign": {"agree": 4, "disagree": 0}, "on_each_pair's_order": {"agree": 4, "disagree": 0, "too_close_to_tell": 2}, "mean_difference": -4.98, "mean_absolute_difference_as_percent_of_the_mean_size": 3.6, "mean_absolute_difference_in_changes_between_members_as_percent_of_their_mean_size": 31.0}, "LC-ωPBE-D3(BJ) against ωB97M-V": {"on_each_member's_sign": {"agree": 4, "disagree": 0}, "on_each_pair's_order": {"agree": 4, "disagree": 0, "too_close_to_tell": 2}, "mean_difference": 15.9, "mean_absolute_difference_as_percent_of_the_mean_size": 11.4, "mean_absolute_difference_in_changes_between_members_as_percent_of_their_mean_size": 39.5}, "ωB97M-V in C-PCM against ωB97M-V": {"on_each_member's_sign": {"agree": 4, "disagree": 0}, "on_each_pair's_order": {"agree": 4, "disagree": 0, "too_close_to_tell": 2}, "mean_difference": 0.2, "mean_absolute_difference_as_percent_of_the_mean_size": 4.3, "mean_absolute_difference_in_changes_between_members_as_percent_of_their_mean_size": 93.7}}}]}